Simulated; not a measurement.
{"formula": "GdMoN3", "space_group": "C2/c", "property": "magnetic ground state among collinear orders", "method": {"name": "r²SCAN", "program": "dft", "known_error": "On compounds whose moments are Gd's in our tests, it told rightly whether a magnet has a net moment or is an antiferromagnet in 74 of 88, and gave a net moment to 14 of the 68 antiferromagnets. Its competing phases and elements may have used any of our builds. Put on one zero, their energies agreed within 0.13 meV per atom in nine of ten, but about one magnetic run in fifty ended in another state."}, "notes": ["The moments are spins alone, and a site's is that within a sphere whose radius is about 0.4 of its atom's shortest bond.", "A label such as Gd1 counts that element's sites, in the structure's order.", "The gap in r²SCAN is typically 20 to 30% too narrow, by our tests."], "caution": "Some of these results are doubtful; see the notes after them.", "values": {"magnetic_order": "ferrimagnetic", "kind_of_order_is_decided_in_this_method": true, "net_moment_μB_per_formula_unit": 0.0, "site_moments_μB": {"Gd1": 6.85, "Gd2": -6.89}, "list_of_orders": [{"order": "spins opposed in none of the Gd1–Gd1 pairs at 3.52 Å, all of the Gd1–Gd2 pairs at 3.73 Å, none of the Gd2–Gd2 pairs at 4.76 Å and all at 5.40 Å", "energy_meV_per_magnetic_atom": -3.0}, {"order": "spins opposed in none of the Gd1–Gd1 pairs at 3.52 Å, all of the Gd1–Gd2 pairs at 3.73 Å, all of the Gd2–Gd2 pairs at 4.76 Å and half at 5.40 Å", "energy_meV_per_magnetic_atom": -2.9}, {"order": "the ground state's order (spins opposed in none of the Gd1–Gd1 pairs at 3.52 Å, all of the Gd1–Gd2 pairs at 3.73 Å, none of the Gd2–Gd2 pairs at 4.76 Å and none at 5.40 Å)", "energy_meV_per_magnetic_atom": -2.8}, {"order": "spins opposed in all of the Gd1–Gd1 pairs at 3.52 Å, all of the Gd1–Gd2 pairs at 3.73 Å, all of the Gd2–Gd2 pairs at 4.76 Å and all at 5.40 Å", "energy_meV_per_magnetic_atom": -2.3}, {"order": "parallel spins", "energy_meV_per_magnetic_atom": 0}]}, "structure": {"cell": {"a": 10.86, "b": 9.468, "c": 6.19, "beta": 109.45}, "sites": [["Gd", "4e", 0, 0.0885, 0.25], ["Gd", "4e", 0, 0.691, 0.25], ["Mo", "8f", 0.2095, 0.4075, 0.2436], ["N", "8f", 0.112, 0.1128, 0.652], ["N", "8f", 0.1351, 0.2439, 0.1452], ["N", "8f", 0.1424, 0.4841, 0.4728]], "relaxed_in": "r²SCAN", "starting_structure": "a guess, made by putting other elements into another crystal's structure, and relaxing or resizing it with learned potentials"}, "ground_state": {"method": "r²SCAN", "program": "dft", "energy_above_hull_meV_per_atom": 0}, "notes_on_the_results": {"notes": ["By their coarse meshes of k-points, the list's energies can be several meV off.", "Its opposed Gd moments are equal, as in an antiferromagnet, and it counts as ferrimagnetic only because no symmetry relates their sites. Spins are parallel out to 3.52 Å, and opposed in all of the Gd1–Gd2 pairs at 3.73 Å and in all at 3.76 Å.", "No state is clearly lower than this one, of those found from 22 collinear starts. The list's distances and energies, per Gd, are from rougher runs with fewer k-points, on the structure relaxed from parallel spins. With the full k-points, and relaxed only where that promised a gain, this state lies 2.8 meV per Gd below parallel spins. Relaxing this order promised next to no gain, so its structure is the one to which the parallel start relaxed. The list leaves out further states, from −2.3 up."]}}